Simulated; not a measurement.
{"series": "Thermal ALD from Ti(N(CH3)2)4 and SiHCl3 and then H2", "what_changes": "the film or its face", "about": "These values are gathered from the members' own records, and the series may have further members that aren't given here. A pair of members is compared in the methods that have both. The methods disagree on it if two put it in opposite orders, each by more than any stated margin, and it's otherwise too close to tell if one is within that margin. Signs are counted likewise. A percentage is null where the mean size is within the margin. Agreement between methods doesn't show that they're right.", "quantities": [{"quantity": "the lowest temperature at which the precursor by itself goes on depositing its metal, or a carbide, nitride, oxide or phosphide of it, in K", "methods_and_checks": ["Our own mean-field simulations of thermal ALD on one face of the film, every 25 °C from 50 to 650 °C, with rate constants from plane-wave DFT: rev-vdW-DF2's structures and vibrations, and each functional's single points. Doses are 10 Pa of the precursor for 2 s and 100 Pa of each co-reactant for 10 s. optB88-vdW is close kin to rev-vdW-DF2, and RPBE has no dispersion, which can give a molecule a false barrier to landing. The model has only the film's own surface and buries free carbon only where a quantity says so, so it can miss the decomposition that ends a real window. It assumes that by-products never return, so that an uphill cycle can run, that a dose of Si or B limits itself, and that just one layer of a compound film can react in a cycle, and mixes freely. It also assumes that H and a co-reactant's own species don't crowd the precursor's, though in DFT's layers they do. Many windows rest on that, so a note gives rev-vdW-DF2's value with shared crowding where it differs. Each cycle has its own list of steps, whose choice can change a carbon-bearing precursor's growth hundreds of times, and decide whether there is any. A full layer can jam, since a step's products need their whole size in it, which can give a false lack of growth. Growth can be very sensitive to those sizes: making one residue 7% smaller cut one cycle's a hundredfold, and giving fragments that differ only in H their own sizes, in place of one, moved some onsets by over 200 K, in several functionals alike. Growth counts as the film's where it's near its composition, the precursor doesn't go on depositing with its residues, and no one foreign solid stays favoured, with over one atom a nm² of its foreign elements on the face, through all the doses (in unlimited growth, the precursor's) of the last cycle, or of most of the last ones where they swing. One usually is after some dose, so a real film may be impure. Growth doesn't count as self-limited where a longer dose of the precursor, or of a co-reactant with Al or Zn, was found to raise the deposit steeply, to several layers. All four functionals put every checked deposition from a halide, a carbonyl or RuO4 too far uphill, by about half of its enthalpy's mean size, so a lack of growth, or etching, may be false even where they agree. This model missed our pass mark against published processes (70% of each outcome right, and temperatures within 50 K, better than guessing their median and 75% in order). So did an earlier version, whose cases guided its changes. It ran at its own doses, on flat faces, and is fitted to no case, but wasn't built blind to any. Growth counted, self-limited or not, at any temperature that the paper tried, unless one foreign solid stayed favoured. The figures are rev-vdW-DF2's. Its new cases are too few for a pass. Of 6 processes that grew the metal, it grew it in 3, but all of those are just old cases with one more dose. In 6 that grew an oxide or a nitride, it grew no metal, but nothing else either. For 7 precursors, its temperatures of decomposition were a mean 219 K from the published ones (42% of the absolute temperature; +162 K with its sign), or 120 K (23%; +40 K) if their carbon can become graphite, against 85 K for guessing their median. Many of the published ones are only upper bounds, and one is disputed. On the old cases, which are no test of the changes, it grew the metal in 19 of the 24 that did (RPBE in 4, and rev-vdW-DF2 in 2 if every adsorbate crowds every other), and wrongly in 3 of the 11 that didn't. It was off by 78 K (16%; +58 K) in 18 lowest reported temperatures of growth, against 47 K for guessing, and by 267 K (50%; +255 K) in 8 of decomposition, or 126 K (24%; +37 K) with graphite, against 86 K. Temperatures outside 50 to 650 °C count as those ends, and without graphite 9 of the 15 precursors didn't decompose below 650 °C. Most of the processes that grew the metal burn the ligands of Ru, Rh or Ir, and none confirms the model's growth from a chloride, or of a silicide or an aluminide. The model also missed our pass mark on published processes for Co, Cu, Ni, Pt, W and four nitrides, with no silicide or aluminide among them. They were listed beforehand, but the model was then changed after runs on closely related cycles, and a few weren't calculated. In rev-vdW-DF2 it grew the metal in 13 of 15 that did (7 if every adsorbate crowds every other, and 4 in RPBE), though two of those were only a Cu precursor's own decomposition. The count stayed at 13 until more of nitrogen's steps were added, which made it 14, but that came after these results had been seen, so the gain is no test. It grew the metal in just 2 of 12 more that had been set aside as poorer tests. It grew a conducting nitride in 2 of 10 that did, and only from 450 °C. Of 28 that gave an oxide, another nitride or nothing, it wrongly grew the conductor in 11 (4 with that crowding), and nothing in 14. With O₂ or O₃ as the only co-reactant, all 12 processes of Co, Cu, Ni and W really gave oxides, but it gave the metal in 7. It was off by a mean 122 K (23% of the absolute temperature; +89 K with its sign) in 11 lowest reported temperatures of growth, most of all on the nitrides, against 79 K for guessing their median. In 11 temperatures of decomposition, many only bounds and none on Cu or Ni, it was off by 264 K (51%; +264 K), or 135 K (26%; +84 K) with graphite, against 66 K. Those figures count as 650 °C the 2 that didn't grow below that, and the 7 that didn't decompose (1 with graphite)."], "members": [{"member": "C49-TiSi₂(021)", "note": "No temperature can be given in rev-vdW-DF2, r²SCAN+rVV10, optB88-vdW and RPBE. The precursor's carbon has no sink in the model's main runs, so any that stays shuts the face, and limits the growth by assumption. A lack of deposition by the precursor alone, or a window's upper end, is therefore no sign that it's stable. In the other limit, if its carbon can also become graphite with no barrier, which may be too easy, the precursor alone first goes on depositing at 600 °C in rev-vdW-DF2. Only bare C atoms and chains become graphite, so any other fragments can jam the face, and delay that by over 100 K."}, {"member": "C54-TiSi₂(111)", "note": "No temperature can be given in RPBE. With shared crowding, 448 K. Any metal from the precursor by itself grows at this compound face's rates, though it would soon cover the face, so such growth may be false. The precursor's carbon has no sink in the model's main runs, so any that stays shuts the face, and limits the growth by assumption. A lack of deposition by the precursor alone, or a window's upper end, is therefore no sign that it's stable. In the other limit, if its carbon can also become graphite with no barrier, which may be too easy, the precursor alone first goes on depositing at 150 °C in rev-vdW-DF2. Only bare C atoms and chains become graphite, so any other fragments can jam the face, and delay that by over 100 K. Near or below the simulated amounts of N*, DFT's layers rebuild the face or react, so their saturation is unsure, and a real face may go on reacting.", "rev-vdW-DF2": 523.0, "r²SCAN+rVV10": 523.0, "optB88-vdW": 473.0}, {"member": "C54-TiSi₂(131)", "note": "No temperature can be given in rev-vdW-DF2, r²SCAN+rVV10, optB88-vdW and RPBE. The precursor's carbon has no sink in the model's main runs, so any that stays shuts the face, and limits the growth by assumption. A lack of deposition by the precursor alone, or a window's upper end, is therefore no sign that it's stable. In the other limit, if its carbon can also become graphite with no barrier, which may be too easy, the precursor alone first goes on depositing at 375 °C in rev-vdW-DF2. Only bare C atoms and chains become graphite, so any other fragments can jam the face, and delay that by over 100 K. Near or below the simulated amounts of N*, DFT's layers rebuild the face or react, so their saturation is unsure, and a real face may go on reacting."}, {"member": "TiSi(210)", "note": "No temperature can be given in RPBE. With shared crowding, 498 K. Any metal from the precursor by itself grows at this compound face's rates, though it would soon cover the face, so such growth may be false. The precursor's carbon has no sink in the model's main runs, so any that stays shuts the face, and limits the growth by assumption. A lack of deposition by the precursor alone, or a window's upper end, is therefore no sign that it's stable. In the other limit, if its carbon can also become graphite with no barrier, which may be too easy, the precursor alone first goes on depositing at 200 °C in rev-vdW-DF2. Only bare C atoms and chains become graphite, so any other fragments can jam the face, and delay that by over 100 K. Near or below the simulated amounts of N*, DFT's layers rebuild the face or react, so their saturation is unsure, and a real face may go on reacting.", "rev-vdW-DF2": 548.0, "r²SCAN+rVV10": 598.0, "optB88-vdW": 548.0}, {"member": "Ti₅Si₃(0001)", "note": "No temperature can be given in rev-vdW-DF2, r²SCAN+rVV10, optB88-vdW and RPBE. The precursor's carbon has no sink in the model's main runs, so any that stays shuts the face, and limits the growth by assumption. A lack of deposition by the precursor alone, or a window's upper end, is therefore no sign that it's stable. In the other limit, if its carbon can also become graphite with no barrier, which may be too easy, the precursor alone still stops up to 650 °C in rev-vdW-DF2. Other residues, or fragments that don't reach bare C, can still shut the face, so that is no sign of stability either. In rev-vdW-DF2 and optB88-vdW the equations couldn't be integrated at some temperatures up to 400 °C, which count as giving no growth."}], "agreement": {"margin": 25.0, "all methods": {"on_each_member's_sign": {"agree": 2, "disagree": 0}, "on_each_pair's_order": {"agree": 0, "disagree": 0, "too_close_to_tell": 1}}, "r²SCAN+rVV10 against rev-vdW-DF2": {"on_each_member's_sign": {"agree": 2, "disagree": 0}, "on_each_pair's_order": {"agree": 0, "disagree": 0, "too_close_to_tell": 1}, "mean_difference": 25.0, "mean_absolute_difference_as_percent_of_the_mean_size": 4.7, "mean_absolute_difference_in_changes_between_members_as_percent_of_their_mean_size": null}, "optB88-vdW against rev-vdW-DF2": {"on_each_member's_sign": {"agree": 2, "disagree": 0}, "on_each_pair's_order": {"agree": 0, "disagree": 0, "too_close_to_tell": 1}, "mean_difference": -25.0, "mean_absolute_difference_as_percent_of_the_mean_size": 4.7, "mean_absolute_difference_in_changes_between_members_as_percent_of_their_mean_size": null}}}, {"quantity": "the lowest temperature at which one dose of the precursor by itself leaves a C atom a nm² in broken ligands, in K", "methods_and_checks": ["Our own mean-field simulations of thermal ALD on one face of the film, every 25 °C from 50 to 650 °C, with rate constants from plane-wave DFT: rev-vdW-DF2's structures and vibrations, and each functional's single points. Doses are 10 Pa of the precursor for 2 s and 100 Pa of each co-reactant for 10 s. optB88-vdW is close kin to rev-vdW-DF2, and RPBE has no dispersion, which can give a molecule a false barrier to landing. The model has only the film's own surface and buries free carbon only where a quantity says so, so it can miss the decomposition that ends a real window. It assumes that by-products never return, so that an uphill cycle can run, that a dose of Si or B limits itself, and that just one layer of a compound film can react in a cycle, and mixes freely. It also assumes that H and a co-reactant's own species don't crowd the precursor's, though in DFT's layers they do. Many windows rest on that, so a note gives rev-vdW-DF2's value with shared crowding where it differs. Each cycle has its own list of steps, whose choice can change a carbon-bearing precursor's growth hundreds of times, and decide whether there is any. A full layer can jam, since a step's products need their whole size in it, which can give a false lack of growth. Growth can be very sensitive to those sizes: making one residue 7% smaller cut one cycle's a hundredfold, and giving fragments that differ only in H their own sizes, in place of one, moved some onsets by over 200 K, in several functionals alike. Growth counts as the film's where it's near its composition, the precursor doesn't go on depositing with its residues, and no one foreign solid stays favoured, with over one atom a nm² of its foreign elements on the face, through all the doses (in unlimited growth, the precursor's) of the last cycle, or of most of the last ones where they swing. One usually is after some dose, so a real film may be impure. Growth doesn't count as self-limited where a longer dose of the precursor, or of a co-reactant with Al or Zn, was found to raise the deposit steeply, to several layers. All four functionals put every checked deposition from a halide, a carbonyl or RuO4 too far uphill, by about half of its enthalpy's mean size, so a lack of growth, or etching, may be false even where they agree. This model missed our pass mark against published processes (70% of each outcome right, and temperatures within 50 K, better than guessing their median and 75% in order). So did an earlier version, whose cases guided its changes. It ran at its own doses, on flat faces, and is fitted to no case, but wasn't built blind to any. Growth counted, self-limited or not, at any temperature that the paper tried, unless one foreign solid stayed favoured. The figures are rev-vdW-DF2's. Its new cases are too few for a pass. Of 6 processes that grew the metal, it grew it in 3, but all of those are just old cases with one more dose. In 6 that grew an oxide or a nitride, it grew no metal, but nothing else either. For 7 precursors, its temperatures of decomposition were a mean 219 K from the published ones (42% of the absolute temperature; +162 K with its sign), or 120 K (23%; +40 K) if their carbon can become graphite, against 85 K for guessing their median. Many of the published ones are only upper bounds, and one is disputed. On the old cases, which are no test of the changes, it grew the metal in 19 of the 24 that did (RPBE in 4, and rev-vdW-DF2 in 2 if every adsorbate crowds every other), and wrongly in 3 of the 11 that didn't. It was off by 78 K (16%; +58 K) in 18 lowest reported temperatures of growth, against 47 K for guessing, and by 267 K (50%; +255 K) in 8 of decomposition, or 126 K (24%; +37 K) with graphite, against 86 K. Temperatures outside 50 to 650 °C count as those ends, and without graphite 9 of the 15 precursors didn't decompose below 650 °C. Most of the processes that grew the metal burn the ligands of Ru, Rh or Ir, and none confirms the model's growth from a chloride, or of a silicide or an aluminide. The model also missed our pass mark on published processes for Co, Cu, Ni, Pt, W and four nitrides, with no silicide or aluminide among them. They were listed beforehand, but the model was then changed after runs on closely related cycles, and a few weren't calculated. In rev-vdW-DF2 it grew the metal in 13 of 15 that did (7 if every adsorbate crowds every other, and 4 in RPBE), though two of those were only a Cu precursor's own decomposition. The count stayed at 13 until more of nitrogen's steps were added, which made it 14, but that came after these results had been seen, so the gain is no test. It grew the metal in just 2 of 12 more that had been set aside as poorer tests. It grew a conducting nitride in 2 of 10 that did, and only from 450 °C. Of 28 that gave an oxide, another nitride or nothing, it wrongly grew the conductor in 11 (4 with that crowding), and nothing in 14. With O₂ or O₃ as the only co-reactant, all 12 processes of Co, Cu, Ni and W really gave oxides, but it gave the metal in 7. It was off by a mean 122 K (23% of the absolute temperature; +89 K with its sign) in 11 lowest reported temperatures of growth, most of all on the nitrides, against 79 K for guessing their median. In 11 temperatures of decomposition, many only bounds and none on Cu or Ni, it was off by 264 K (51%; +264 K), or 135 K (26%; +84 K) with graphite, against 66 K. Those figures count as 650 °C the 2 that didn't grow below that, and the 7 that didn't decompose (1 with graphite)."], "members": [{"member": "C49-TiSi₂(021)", "note": "None up to 923 K in RPBE. Perhaps lower in rev-vdW-DF2, r²SCAN+rVV10 and optB88-vdW. The precursor's carbon has no sink in the model's main runs, so any that stays shuts the face, and limits the growth by assumption. A lack of deposition by the precursor alone, or a window's upper end, is therefore no sign that it's stable. In the other limit, if its carbon can also become graphite with no barrier, which may be too easy, the precursor alone first goes on depositing at 600 °C in rev-vdW-DF2. Only bare C atoms and chains become graphite, so any other fragments can jam the face, and delay that by over 100 K.", "rev-vdW-DF2": 323.0, "r²SCAN+rVV10": 323.0, "optB88-vdW": 323.0}, {"member": "C54-TiSi₂(111)", "note": "None up to 923 K in RPBE. Perhaps lower in rev-vdW-DF2 and optB88-vdW. Any metal from the precursor by itself grows at this compound face's rates, though it would soon cover the face, so such growth may be false. The precursor's carbon has no sink in the model's main runs, so any that stays shuts the face, and limits the growth by assumption. A lack of deposition by the precursor alone, or a window's upper end, is therefore no sign that it's stable. In the other limit, if its carbon can also become graphite with no barrier, which may be too easy, the precursor alone first goes on depositing at 150 °C in rev-vdW-DF2. Only bare C atoms and chains become graphite, so any other fragments can jam the face, and delay that by over 100 K. Near or below the simulated amounts of N*, DFT's layers rebuild the face or react, so their saturation is unsure, and a real face may go on reacting.", "rev-vdW-DF2": 323.0, "r²SCAN+rVV10": 348.0, "optB88-vdW": 323.0}, {"member": "C54-TiSi₂(131)", "note": "None up to 923 K in RPBE. Perhaps lower in rev-vdW-DF2, r²SCAN+rVV10 and optB88-vdW. The precursor's carbon has no sink in the model's main runs, so any that stays shuts the face, and limits the growth by assumption. A lack of deposition by the precursor alone, or a window's upper end, is therefore no sign that it's stable. In the other limit, if its carbon can also become graphite with no barrier, which may be too easy, the precursor alone first goes on depositing at 375 °C in rev-vdW-DF2. Only bare C atoms and chains become graphite, so any other fragments can jam the face, and delay that by over 100 K. Near or below the simulated amounts of N*, DFT's layers rebuild the face or react, so their saturation is unsure, and a real face may go on reacting.", "rev-vdW-DF2": 323.0, "r²SCAN+rVV10": 323.0, "optB88-vdW": 323.0}, {"member": "TiSi(210)", "note": "None up to 923 K in RPBE. Perhaps lower in rev-vdW-DF2 and optB88-vdW. With shared crowding, 398 K. Any metal from the precursor by itself grows at this compound face's rates, though it would soon cover the face, so such growth may be false. The precursor's carbon has no sink in the model's main runs, so any that stays shuts the face, and limits the growth by assumption. A lack of deposition by the precursor alone, or a window's upper end, is therefore no sign that it's stable. In the other limit, if its carbon can also become graphite with no barrier, which may be too easy, the precursor alone first goes on depositing at 200 °C in rev-vdW-DF2. Only bare C atoms and chains become graphite, so any other fragments can jam the face, and delay that by over 100 K. Near or below the simulated amounts of N*, DFT's layers rebuild the face or react, so their saturation is unsure, and a real face may go on reacting.", "rev-vdW-DF2": 323.0, "r²SCAN+rVV10": 398.0, "optB88-vdW": 323.0}, {"member": "Ti₅Si₃(0001)", "note": "None up to 923 K in RPBE. Perhaps lower in rev-vdW-DF2, r²SCAN+rVV10 and optB88-vdW. The precursor's carbon has no sink in the model's main runs, so any that stays shuts the face, and limits the growth by assumption. A lack of deposition by the precursor alone, or a window's upper end, is therefore no sign that it's stable. In the other limit, if its carbon can also become graphite with no barrier, which may be too easy, the precursor alone still stops up to 650 °C in rev-vdW-DF2. Other residues, or fragments that don't reach bare C, can still shut the face, so that is no sign of stability either. In rev-vdW-DF2 and optB88-vdW the equations couldn't be integrated at some temperatures up to 400 °C, which count as giving no growth.", "rev-vdW-DF2": 323.0, "r²SCAN+rVV10": 323.0, "optB88-vdW": 323.0}], "agreement": {"margin": 25.0, "all methods": {"on_each_member's_sign": {"agree": 5, "disagree": 0}, "on_each_pair's_order": {"agree": 0, "disagree": 0, "too_close_to_tell": 10}}, "r²SCAN+rVV10 against rev-vdW-DF2": {"on_each_member's_sign": {"agree": 5, "disagree": 0}, "on_each_pair's_order": {"agree": 0, "disagree": 0, "too_close_to_tell": 10}, "mean_difference": 20.0, "mean_absolute_difference_as_percent_of_the_mean_size": 6.2, "mean_absolute_difference_in_changes_between_members_as_percent_of_their_mean_size": null}, "optB88-vdW against rev-vdW-DF2": {"on_each_member's_sign": {"agree": 5, "disagree": 0}, "on_each_pair's_order": {"agree": 0, "disagree": 0, "too_close_to_tell": 10}, "mean_difference": 0.0, "mean_absolute_difference_as_percent_of_the_mean_size": 0.0, "mean_absolute_difference_in_changes_between_members_as_percent_of_their_mean_size": null}}}, {"quantity": "the lowest temperature at which the precursor by itself goes on depositing if its carbon can also become graphite with no barrier, in K", "methods_and_checks": ["Our own mean-field simulations of thermal ALD on one face of the film, every 25 °C from 50 to 650 °C, with rate constants from plane-wave DFT: rev-vdW-DF2's structures and vibrations, and each functional's single points. Doses are 10 Pa of the precursor for 2 s and 100 Pa of each co-reactant for 10 s. optB88-vdW is close kin to rev-vdW-DF2, and RPBE has no dispersion, which can give a molecule a false barrier to landing. The model has only the film's own surface and buries free carbon only where a quantity says so, so it can miss the decomposition that ends a real window. It assumes that by-products never return, so that an uphill cycle can run, that a dose of Si or B limits itself, and that just one layer of a compound film can react in a cycle, and mixes freely. It also assumes that H and a co-reactant's own species don't crowd the precursor's, though in DFT's layers they do. Many windows rest on that, so a note gives rev-vdW-DF2's value with shared crowding where it differs. Each cycle has its own list of steps, whose choice can change a carbon-bearing precursor's growth hundreds of times, and decide whether there is any. A full layer can jam, since a step's products need their whole size in it, which can give a false lack of growth. Growth can be very sensitive to those sizes: making one residue 7% smaller cut one cycle's a hundredfold, and giving fragments that differ only in H their own sizes, in place of one, moved some onsets by over 200 K, in several functionals alike. Growth counts as the film's where it's near its composition, the precursor doesn't go on depositing with its residues, and no one foreign solid stays favoured, with over one atom a nm² of its foreign elements on the face, through all the doses (in unlimited growth, the precursor's) of the last cycle, or of most of the last ones where they swing. One usually is after some dose, so a real film may be impure. Growth doesn't count as self-limited where a longer dose of the precursor, or of a co-reactant with Al or Zn, was found to raise the deposit steeply, to several layers. All four functionals put every checked deposition from a halide, a carbonyl or RuO4 too far uphill, by about half of its enthalpy's mean size, so a lack of growth, or etching, may be false even where they agree. This model missed our pass mark against published processes (70% of each outcome right, and temperatures within 50 K, better than guessing their median and 75% in order). So did an earlier version, whose cases guided its changes. It ran at its own doses, on flat faces, and is fitted to no case, but wasn't built blind to any. Growth counted, self-limited or not, at any temperature that the paper tried, unless one foreign solid stayed favoured. The figures are rev-vdW-DF2's. Its new cases are too few for a pass. Of 6 processes that grew the metal, it grew it in 3, but all of those are just old cases with one more dose. In 6 that grew an oxide or a nitride, it grew no metal, but nothing else either. For 7 precursors, its temperatures of decomposition were a mean 219 K from the published ones (42% of the absolute temperature; +162 K with its sign), or 120 K (23%; +40 K) if their carbon can become graphite, against 85 K for guessing their median. Many of the published ones are only upper bounds, and one is disputed. On the old cases, which are no test of the changes, it grew the metal in 19 of the 24 that did (RPBE in 4, and rev-vdW-DF2 in 2 if every adsorbate crowds every other), and wrongly in 3 of the 11 that didn't. It was off by 78 K (16%; +58 K) in 18 lowest reported temperatures of growth, against 47 K for guessing, and by 267 K (50%; +255 K) in 8 of decomposition, or 126 K (24%; +37 K) with graphite, against 86 K. Temperatures outside 50 to 650 °C count as those ends, and without graphite 9 of the 15 precursors didn't decompose below 650 °C. Most of the processes that grew the metal burn the ligands of Ru, Rh or Ir, and none confirms the model's growth from a chloride, or of a silicide or an aluminide. The model also missed our pass mark on published processes for Co, Cu, Ni, Pt, W and four nitrides, with no silicide or aluminide among them. They were listed beforehand, but the model was then changed after runs on closely related cycles, and a few weren't calculated. In rev-vdW-DF2 it grew the metal in 13 of 15 that did (7 if every adsorbate crowds every other, and 4 in RPBE), though two of those were only a Cu precursor's own decomposition. The count stayed at 13 until more of nitrogen's steps were added, which made it 14, but that came after these results had been seen, so the gain is no test. It grew the metal in just 2 of 12 more that had been set aside as poorer tests. It grew a conducting nitride in 2 of 10 that did, and only from 450 °C. Of 28 that gave an oxide, another nitride or nothing, it wrongly grew the conductor in 11 (4 with that crowding), and nothing in 14. With O₂ or O₃ as the only co-reactant, all 12 processes of Co, Cu, Ni and W really gave oxides, but it gave the metal in 7. It was off by a mean 122 K (23% of the absolute temperature; +89 K with its sign) in 11 lowest reported temperatures of growth, most of all on the nitrides, against 79 K for guessing their median. In 11 temperatures of decomposition, many only bounds and none on Cu or Ni, it was off by 264 K (51%; +264 K), or 135 K (26%; +84 K) with graphite, against 66 K. Those figures count as 650 °C the 2 that didn't grow below that, and the 7 that didn't decompose (1 with graphite)."], "members": [{"member": "C49-TiSi₂(021)", "note": "No temperature can be given in RPBE. With shared crowding, none. The precursor's carbon has no sink in the model's main runs, so any that stays shuts the face, and limits the growth by assumption. A lack of deposition by the precursor alone, or a window's upper end, is therefore no sign that it's stable. In the other limit, if its carbon can also become graphite with no barrier, which may be too easy, the precursor alone first goes on depositing at 600 °C in rev-vdW-DF2. Only bare C atoms and chains become graphite, so any other fragments can jam the face, and delay that by over 100 K.", "rev-vdW-DF2": 873.0, "r²SCAN+rVV10": 923.0, "optB88-vdW": 898.0}, {"member": "C54-TiSi₂(111)", "note": "No temperature can be given in RPBE. Any metal from the precursor by itself grows at this compound face's rates, though it would soon cover the face, so such growth may be false. The precursor's carbon has no sink in the model's main runs, so any that stays shuts the face, and limits the growth by assumption. A lack of deposition by the precursor alone, or a window's upper end, is therefore no sign that it's stable. In the other limit, if its carbon can also become graphite with no barrier, which may be too easy, the precursor alone first goes on depositing at 150 °C in rev-vdW-DF2. Only bare C atoms and chains become graphite, so any other fragments can jam the face, and delay that by over 100 K. Near or below the simulated amounts of N*, DFT's layers rebuild the face or react, so their saturation is unsure, and a real face may go on reacting.", "rev-vdW-DF2": 423.0, "r²SCAN+rVV10": 448.0, "optB88-vdW": 423.0}, {"member": "C54-TiSi₂(131)", "note": "No temperature can be given in RPBE. With shared crowding, 623 K. The precursor's carbon has no sink in the model's main runs, so any that stays shuts the face, and limits the growth by assumption. A lack of deposition by the precursor alone, or a window's upper end, is therefore no sign that it's stable. In the other limit, if its carbon can also become graphite with no barrier, which may be too easy, the precursor alone first goes on depositing at 375 °C in rev-vdW-DF2. Only bare C atoms and chains become graphite, so any other fragments can jam the face, and delay that by over 100 K. Near or below the simulated amounts of N*, DFT's layers rebuild the face or react, so their saturation is unsure, and a real face may go on reacting.", "rev-vdW-DF2": 648.0, "r²SCAN+rVV10": 923.0, "optB88-vdW": 673.0}, {"member": "TiSi(210)", "note": "No temperature can be given in RPBE. With shared crowding, 498 K. Any metal from the precursor by itself grows at this compound face's rates, though it would soon cover the face, so such growth may be false. The precursor's carbon has no sink in the model's main runs, so any that stays shuts the face, and limits the growth by assumption. A lack of deposition by the precursor alone, or a window's upper end, is therefore no sign that it's stable. In the other limit, if its carbon can also become graphite with no barrier, which may be too easy, the precursor alone first goes on depositing at 200 °C in rev-vdW-DF2. Only bare C atoms and chains become graphite, so any other fragments can jam the face, and delay that by over 100 K. Near or below the simulated amounts of N*, DFT's layers rebuild the face or react, so their saturation is unsure, and a real face may go on reacting.", "rev-vdW-DF2": 473.0, "r²SCAN+rVV10": 523.0, "optB88-vdW": 498.0}, {"member": "Ti₅Si₃(0001)", "note": "No temperature can be given in rev-vdW-DF2, r²SCAN+rVV10, optB88-vdW and RPBE. The precursor's carbon has no sink in the model's main runs, so any that stays shuts the face, and limits the growth by assumption. A lack of deposition by the precursor alone, or a window's upper end, is therefore no sign that it's stable. In the other limit, if its carbon can also become graphite with no barrier, which may be too easy, the precursor alone still stops up to 650 °C in rev-vdW-DF2. Other residues, or fragments that don't reach bare C, can still shut the face, so that is no sign of stability either. In rev-vdW-DF2 and optB88-vdW the equations couldn't be integrated at some temperatures up to 400 °C, which count as giving no growth."}], "agreement": {"margin": 25.0, "all methods": {"on_each_member's_sign": {"agree": 4, "disagree": 0}, "on_each_pair's_order": {"agree": 5, "disagree": 0, "too_close_to_tell": 1}}, "r²SCAN+rVV10 against rev-vdW-DF2": {"on_each_member's_sign": {"agree": 4, "disagree": 0}, "on_each_pair's_order": {"agree": 5, "disagree": 0, "too_close_to_tell": 1}, "mean_difference": 100.0, "mean_absolute_difference_as_percent_of_the_mean_size": 16.5, "mean_absolute_difference_in_changes_between_members_as_percent_of_their_mean_size": 49.2}, "optB88-vdW against rev-vdW-DF2": {"on_each_member's_sign": {"agree": 4, "disagree": 0}, "on_each_pair's_order": {"agree": 6, "disagree": 0}, "mean_difference": 18.8, "mean_absolute_difference_as_percent_of_the_mean_size": 3.1, "mean_absolute_difference_in_changes_between_members_as_percent_of_their_mean_size": 4.9}}}, {"quantity": "the width of the film's window of self-limited growth up to 400 °C, in K (25 for each temperature in it)", "methods_and_checks": ["Our own mean-field simulations of thermal ALD on one face of the film, every 25 °C from 50 to 650 °C, with rate constants from plane-wave DFT: rev-vdW-DF2's structures and vibrations, and each functional's single points. Doses are 10 Pa of the precursor for 2 s and 100 Pa of each co-reactant for 10 s. optB88-vdW is close kin to rev-vdW-DF2, and RPBE has no dispersion, which can give a molecule a false barrier to landing. The model has only the film's own surface and buries free carbon only where a quantity says so, so it can miss the decomposition that ends a real window. It assumes that by-products never return, so that an uphill cycle can run, that a dose of Si or B limits itself, and that just one layer of a compound film can react in a cycle, and mixes freely. It also assumes that H and a co-reactant's own species don't crowd the precursor's, though in DFT's layers they do. Many windows rest on that, so a note gives rev-vdW-DF2's value with shared crowding where it differs. Each cycle has its own list of steps, whose choice can change a carbon-bearing precursor's growth hundreds of times, and decide whether there is any. A full layer can jam, since a step's products need their whole size in it, which can give a false lack of growth. Growth can be very sensitive to those sizes: making one residue 7% smaller cut one cycle's a hundredfold, and giving fragments that differ only in H their own sizes, in place of one, moved some onsets by over 200 K, in several functionals alike. Growth counts as the film's where it's near its composition, the precursor doesn't go on depositing with its residues, and no one foreign solid stays favoured, with over one atom a nm² of its foreign elements on the face, through all the doses (in unlimited growth, the precursor's) of the last cycle, or of most of the last ones where they swing. One usually is after some dose, so a real film may be impure. Growth doesn't count as self-limited where a longer dose of the precursor, or of a co-reactant with Al or Zn, was found to raise the deposit steeply, to several layers. All four functionals put every checked deposition from a halide, a carbonyl or RuO4 too far uphill, by about half of its enthalpy's mean size, so a lack of growth, or etching, may be false even where they agree. This model missed our pass mark against published processes (70% of each outcome right, and temperatures within 50 K, better than guessing their median and 75% in order). So did an earlier version, whose cases guided its changes. It ran at its own doses, on flat faces, and is fitted to no case, but wasn't built blind to any. Growth counted, self-limited or not, at any temperature that the paper tried, unless one foreign solid stayed favoured. The figures are rev-vdW-DF2's. Its new cases are too few for a pass. Of 6 processes that grew the metal, it grew it in 3, but all of those are just old cases with one more dose. In 6 that grew an oxide or a nitride, it grew no metal, but nothing else either. For 7 precursors, its temperatures of decomposition were a mean 219 K from the published ones (42% of the absolute temperature; +162 K with its sign), or 120 K (23%; +40 K) if their carbon can become graphite, against 85 K for guessing their median. Many of the published ones are only upper bounds, and one is disputed. On the old cases, which are no test of the changes, it grew the metal in 19 of the 24 that did (RPBE in 4, and rev-vdW-DF2 in 2 if every adsorbate crowds every other), and wrongly in 3 of the 11 that didn't. It was off by 78 K (16%; +58 K) in 18 lowest reported temperatures of growth, against 47 K for guessing, and by 267 K (50%; +255 K) in 8 of decomposition, or 126 K (24%; +37 K) with graphite, against 86 K. Temperatures outside 50 to 650 °C count as those ends, and without graphite 9 of the 15 precursors didn't decompose below 650 °C. Most of the processes that grew the metal burn the ligands of Ru, Rh or Ir, and none confirms the model's growth from a chloride, or of a silicide or an aluminide. The model also missed our pass mark on published processes for Co, Cu, Ni, Pt, W and four nitrides, with no silicide or aluminide among them. They were listed beforehand, but the model was then changed after runs on closely related cycles, and a few weren't calculated. In rev-vdW-DF2 it grew the metal in 13 of 15 that did (7 if every adsorbate crowds every other, and 4 in RPBE), though two of those were only a Cu precursor's own decomposition. The count stayed at 13 until more of nitrogen's steps were added, which made it 14, but that came after these results had been seen, so the gain is no test. It grew the metal in just 2 of 12 more that had been set aside as poorer tests. It grew a conducting nitride in 2 of 10 that did, and only from 450 °C. Of 28 that gave an oxide, another nitride or nothing, it wrongly grew the conductor in 11 (4 with that crowding), and nothing in 14. With O₂ or O₃ as the only co-reactant, all 12 processes of Co, Cu, Ni and W really gave oxides, but it gave the metal in 7. It was off by a mean 122 K (23% of the absolute temperature; +89 K with its sign) in 11 lowest reported temperatures of growth, most of all on the nitrides, against 79 K for guessing their median. In 11 temperatures of decomposition, many only bounds and none on Cu or Ni, it was off by 264 K (51%; +264 K), or 135 K (26%; +84 K) with graphite, against 66 K. Those figures count as 650 °C the 2 that didn't grow below that, and the 7 that didn't decompose (1 with graphite)."], "members": [{"member": "C49-TiSi₂(021)", "note": "The precursor's carbon has no sink in the model's main runs, so any that stays shuts the face, and limits the growth by assumption. A lack of deposition by the precursor alone, or a window's upper end, is therefore no sign that it's stable. In the other limit, if its carbon can also become graphite with no barrier, which may be too easy, the precursor alone first goes on depositing at 600 °C in rev-vdW-DF2. Only bare C atoms and chains become graphite, so any other fragments can jam the face, and delay that by over 100 K. Up to 400 °C the film is etched as TiCl4 in only some functionals (325 to 400 °C in rev-vdW-DF2; 375 to 400 °C in optB88-vdW), so that may be their error. Near or below the simulated amounts of Cl*, DFT's layers rebuild the face or react, so their saturation is unsure, and a real face may go on reacting.", "rev-vdW-DF2": 0.0, "r²SCAN+rVV10": 0.0, "optB88-vdW": 0.0, "RPBE": 0.0}, {"member": "C54-TiSi₂(111)", "note": "Any metal from the precursor by itself grows at this compound face's rates, though it would soon cover the face, so such growth may be false. The precursor's carbon has no sink in the model's main runs, so any that stays shuts the face, and limits the growth by assumption. A lack of deposition by the precursor alone, or a window's upper end, is therefore no sign that it's stable. In the other limit, if its carbon can also become graphite with no barrier, which may be too easy, the precursor alone first goes on depositing at 150 °C in rev-vdW-DF2. Only bare C atoms and chains become graphite, so any other fragments can jam the face, and delay that by over 100 K. In rev-vdW-DF2 at 175 to 400 °C a dose converts or removes nearly all of the main solid in the one layer within reach, so with a deeper reach it might go on. Near or below the simulated amounts of Cl*, N* and Si*, DFT's layers rebuild the face or react, so their saturation is unsure, and a real face may go on reacting.", "rev-vdW-DF2": 0.0, "r²SCAN+rVV10": 0.0, "optB88-vdW": 0.0, "RPBE": 0.0}, {"member": "C54-TiSi₂(131)", "note": "The precursor's carbon has no sink in the model's main runs, so any that stays shuts the face, and limits the growth by assumption. A lack of deposition by the precursor alone, or a window's upper end, is therefore no sign that it's stable. In the other limit, if its carbon can also become graphite with no barrier, which may be too easy, the precursor alone first goes on depositing at 375 °C in rev-vdW-DF2. Only bare C atoms and chains become graphite, so any other fragments can jam the face, and delay that by over 100 K. Up to 400 °C the film is etched as TiCl4 in only some functionals (350 °C in rev-vdW-DF2; 300 to 400 °C in optB88-vdW), so that may be their error. Near or below the simulated amounts of N*, DFT's layers rebuild the face or react, so their saturation is unsure, and a real face may go on reacting.", "rev-vdW-DF2": 0.0, "r²SCAN+rVV10": 0.0, "optB88-vdW": 0.0, "RPBE": 0.0}, {"member": "TiSi(210)", "note": "Any metal from the precursor by itself grows at this compound face's rates, though it would soon cover the face, so such growth may be false. The precursor's carbon has no sink in the model's main runs, so any that stays shuts the face, and limits the growth by assumption. A lack of deposition by the precursor alone, or a window's upper end, is therefore no sign that it's stable. In the other limit, if its carbon can also become graphite with no barrier, which may be too easy, the precursor alone first goes on depositing at 200 °C in rev-vdW-DF2. Only bare C atoms and chains become graphite, so any other fragments can jam the face, and delay that by over 100 K. Up to 400 °C the film is etched as TiCl4 in only some functionals (400 °C in rev-vdW-DF2; 325 to 400 °C in optB88-vdW; 350 to 400 °C in RPBE), so that may be their error. Near or below the simulated amounts of N*, DFT's layers rebuild the face or react, so their saturation is unsure, and a real face may go on reacting.", "rev-vdW-DF2": 0.0, "r²SCAN+rVV10": 0.0, "optB88-vdW": 0.0, "RPBE": 0.0}, {"member": "Ti₅Si₃(0001)", "note": "The precursor's carbon has no sink in the model's main runs, so any that stays shuts the face, and limits the growth by assumption. A lack of deposition by the precursor alone, or a window's upper end, is therefore no sign that it's stable. In the other limit, if its carbon can also become graphite with no barrier, which may be too easy, the precursor alone still stops up to 650 °C in rev-vdW-DF2. Other residues, or fragments that don't reach bare C, can still shut the face, so that is no sign of stability either. In rev-vdW-DF2 and optB88-vdW the equations couldn't be integrated at some temperatures up to 400 °C, which count as giving no growth. In rev-vdW-DF2 at 300 to 350 and 400 °C a dose converts or removes nearly all of the main solid in the one layer within reach, so with a deeper reach it might go on.", "rev-vdW-DF2": 0.0, "r²SCAN+rVV10": 0.0, "optB88-vdW": 0.0, "RPBE": 0.0}], "agreement": {"margin": 25.0, "all methods but RPBE": {"on_each_member's_sign": {"agree": 0, "disagree": 0, "too_close_to_tell": 5}, "on_each_pair's_order": {"agree": 0, "disagree": 0, "too_close_to_tell": 10}}, "all methods": {"on_each_member's_sign": {"agree": 0, "disagree": 0, "too_close_to_tell": 5}, "on_each_pair's_order": {"agree": 0, "disagree": 0, "too_close_to_tell": 10}}, "r²SCAN+rVV10 against rev-vdW-DF2": {"on_each_member's_sign": {"agree": 0, "disagree": 0, "too_close_to_tell": 5}, "on_each_pair's_order": {"agree": 0, "disagree": 0, "too_close_to_tell": 10}, "mean_difference": 0.0, "mean_absolute_difference_as_percent_of_the_mean_size": null, "mean_absolute_difference_in_changes_between_members_as_percent_of_their_mean_size": null}, "optB88-vdW against rev-vdW-DF2": {"on_each_member's_sign": {"agree": 0, "disagree": 0, "too_close_to_tell": 5}, "on_each_pair's_order": {"agree": 0, "disagree": 0, "too_close_to_tell": 10}, "mean_difference": 0.0, "mean_absolute_difference_as_percent_of_the_mean_size": null, "mean_absolute_difference_in_changes_between_members_as_percent_of_their_mean_size": null}, "RPBE against rev-vdW-DF2": {"on_each_member's_sign": {"agree": 0, "disagree": 0, "too_close_to_tell": 5}, "on_each_pair's_order": {"agree": 0, "disagree": 0, "too_close_to_tell": 10}, "mean_difference": 0.0, "mean_absolute_difference_as_percent_of_the_mean_size": null, "mean_absolute_difference_in_changes_between_members_as_percent_of_their_mean_size": null}}}]}